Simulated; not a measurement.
{"subject": "Segregation of P to the Σ3 (112)[1-10] symmetric tilt boundary of Cu (fcc)", "series": ["Guests at the Σ3 (112)[1-10] symmetric tilt boundary of Cu (fcc), in which the guest changes", "P at the grain boundaries of Cu (fcc), in which the boundary changes", "P at the Σ3 (112)[1-10] symmetric tilt boundary of fcc metals, in which the host changes"], "method": "Plane-wave PAW r²SCAN, at a cutoff of 450 eV, with no spin–orbit coupling, zero-point energy or entropy. The periodic cell has 232 sites and one guest for every 0.63 nm² of the boundary, 8.0 Å from its images. Its size is fixed, and its second boundary, whose atoms are held, is 21.3 Å away. The learned potential PET-MAD proposed forms at the boundary from 68 starts. r²SCAN relaxed 8 of those forms, mostly the likeliest to be lowest. The perfect crystal, in a cell of 108 sites, was searched likewise. The starts had the guest both on sites and in holes, and an atom that it replaces goes to the perfect crystal. A guest beside a vacancy wasn't tried, and a large one may lie lower there. Relaxations ran to 0.015 eV/Å, looser than the program's default, on 6 k-points with a Gaussian smearing of 0.25 eV. Each energy is a single point on 21 k-points, at a smearing of 0.15 eV, with a search for lower electronic states, extrapolated to no smearing. In those the program solves a few k-points and interpolates to the rest, which isn't its default, and the search's trials take a coarser mesh. The other cells' meshes are about as dense. The other methods are such single points on r²SCAN's lowest structures, scaled to their own volume of Cu: PBEsol (360 eV, lengths × 0.9964) and RPBE (360 eV, lengths × 1.0269). Neighbours are an element's atoms up to 1.25 times as far as its nearest. A segregation energy is a form's energy less that of the guest's lowest form in the perfect crystal, so a negative one means that the boundary binds it. Whether the guest would dissolve or precipitate isn't tested.", "known_errors": "In our tests on 14 cases in metals, twice the area moved the lowest segregation energy by 0.04 eV on average (6% of the mean size, and at most 0.20 eV), and the change in the work of separation by 0.05 eV on average (5% of the mean size, and at most 0.39 eV). Harder searches on other potentials found a form over 0.05 eV lower, in the bulk or at the boundary, in none of 40 random cases, and on the faces in 1 of 40.", "lab_check": "This sort missed its lab check, of segregation energies in metals. Differences between guests' enthalpies in one metal were off by 0.43 eV, or 139% of their measured size. The median of three of our higher-energy boundaries stood for a polycrystal. Ours is the lowest site's energy at 0 K, while a measurement is made hot, and averages over many sites.", "clean_boundary": {"method": "r²SCAN", "crystal": "fcc", "sigma": 3, "disorientation_deg": 60.0, "energy_J_m2": 0.657, "excess_volume_A": 0.1, "work_of_separation_J_m2": 2.94, "roomiest_hole_radius_A": 1.91, "roomiest_hole_radius_in_the_bulk_A": 1.79, "repeat_in_coincidence_cells": 1, "found_by": "A search of 1,000 trials on interatomic potentials, ranked by the learned PET-MAD, varied the grains' slide, the boundary's number of atoms and its repeat, at the crystal's composition. r²SCAN relaxed the lowest candidates, and this is the lowest of those that ended soundly, or the simplest that ties with it."}, "in_the_perfect_crystal": [{"form": "in place of Cu", "r²SCAN": {"site_without_the_guest": {"neighbours": "12 Cu at a mean 2.53 Å", "Voronoi_volume_A3": 11.4}, "guest_to_neighbours_A": {"Cu": [2.53, 2.53, 2.53, 2.53, 2.53, 2.53, 2.53, 2.53, 2.53, 2.53, 2.53, 2.53]}, "guest_Voronoi_volume_A3": 11.4, "largest_move_of_the_host_A": 0.03, "guest_Bader_charge_e": -0.57}}], "at_the_boundary": [{"form": "in place of Cu, 0.9 Å from the plane (the tightest site)", "such_places_per_nm2": 6.39, "r²SCAN": {"site_without_the_guest": {"neighbours": "12 Cu at a mean 2.51 Å", "Voronoi_volume_A3": 11.0}, "guest_to_neighbours_A": {"Cu": [2.38, 2.38, 2.4, 2.4, 2.43, 2.43, 2.44, 2.44, 2.47, 2.57, 2.57]}, "guest_Voronoi_volume_A3": 10.7, "largest_move_of_the_host_A": 0.2, "guest_Bader_charge_e": -0.59, "segregation_energy_eV": -0.35}}, {"form": "in place of Cu, 1.1 Å from the plane", "such_places_per_nm2": 6.39, "r²SCAN": {"site_without_the_guest": {"neighbours": "11 Cu at a mean 2.50 Å", "Voronoi_volume_A3": 11.6}, "guest_to_neighbours_A": {"Cu": [2.39, 2.39, 2.4, 2.41, 2.44, 2.44, 2.44, 2.55, 2.55, 2.64, 2.89]}, "guest_Voronoi_volume_A3": 11.5, "largest_move_of_the_host_A": 0.31, "guest_Bader_charge_e": -0.56, "segregation_energy_eV": -0.32}}, {"form": "in place of Cu, 3.0 Å from the plane", "such_places_per_nm2": 6.39, "r²SCAN": {"site_without_the_guest": {"neighbours": "11 Cu at a mean 2.47 Å", "Voronoi_volume_A3": 11.0}, "guest_to_neighbours_A": {"Cu": [2.39, 2.39, 2.4, 2.4, 2.43, 2.43, 2.43, 2.47, 2.47, 2.56, 2.56]}, "guest_Voronoi_volume_A3": 10.7, "largest_move_of_the_host_A": 0.18, "guest_Bader_charge_e": -0.58, "segregation_energy_eV": -0.3}}, {"form": "in place of Cu, on the plane", "such_places_per_nm2": 6.39, "r²SCAN": {"site_without_the_guest": {"neighbours": "11 Cu at a mean 2.51 Å", "Voronoi_volume_A3": 11.7}, "guest_to_neighbours_A": {"Cu": [2.36, 2.38, 2.45, 2.45, 2.5, 2.5, 2.54, 2.54, 2.55, 2.55, 2.66]}, "guest_Voronoi_volume_A3": 11.5, "largest_move_of_the_host_A": 0.09, "guest_Bader_charge_e": -0.55, "segregation_energy_eV": -0.23}}, {"form": "in place of Cu, 2.5 Å from the plane", "such_places_per_nm2": 6.39, "r²SCAN": {"site_without_the_guest": {"neighbours": "11 Cu at a mean 2.51 Å", "Voronoi_volume_A3": 11.7}, "guest_to_neighbours_A": {"Cu": [2.37, 2.42, 2.46, 2.46, 2.47, 2.51, 2.52, 2.53, 2.53, 2.6, 2.6]}, "guest_Voronoi_volume_A3": 11.5, "largest_move_of_the_host_A": 0.14, "guest_Bader_charge_e": -0.55, "segregation_energy_eV": -0.18}}, {"form": "in place of Cu, 0.9 Å from the plane", "such_places_per_nm2": 6.39, "r²SCAN": {"site_without_the_guest": {"neighbours": "12 Cu at a mean 2.58 Å", "Voronoi_volume_A3": 12.0}, "guest_to_neighbours_A": {"Cu": [2.33, 2.42, 2.43, 2.44, 2.49, 2.49, 2.54, 2.55, 2.66, 2.67]}, "guest_Voronoi_volume_A3": 11.9, "largest_move_of_the_host_A": 0.21, "guest_Bader_charge_e": -0.54, "segregation_energy_eV": -0.11}}], "lowest_form": {"segregation_energy_eV": {"r²SCAN": -0.35, "PBEsol": -0.33, "RPBE": -0.3}, "agreement": "The methods agree on the sign. In r²SCAN, PBEsol and RPBE the boundary binds the guest. They span 0.05 eV, or 14% of the largest."}, "cohesion": {"method": "The cell is parted at the weakest cut that was found for the clean boundary (others may be as weak) by 13 Å of vacuum, with a dipole correction, and relaxed. The change in the work of separation is the guest's energy on the faces less that in its lowest form at the boundary (Rice and Wang's measure), so a positive one strengthens it and a negative one embrittles it. This is ideal brittle parting, with no plasticity, and it matters only as far as the guest gathers there. r²SCAN relaxed 3 of the potential's forms on the faces.", "lab_check": "This sort passed its lab check, of the sign of a guest's effect on cohesion in metals. Most of those measurements are loose, and the size of the change is unchecked.", "with_the_guest_in_its_lowest_form_on_or_just_under_either_face": {"form": "in place of Cu, in the outermost plane of a face", "r²SCAN": {"site_without_the_guest": {"neighbours": "7 Cu at a mean 2.48 Å"}, "guest_to_neighbours_A": {"Cu": [2.36, 2.37, 2.43, 2.43, 2.44, 2.46, 2.46]}, "largest_move_of_the_host_A": 0.19, "guest_Bader_charge_e": -0.59, "change_in_work_function_eV": 0.07, "segregation_energy_eV": -1.36}, "change_in_work_of_separation_eV_per_guest": {"r²SCAN": -1.01, "PBEsol": -0.88, "RPBE": -0.79}, "at_this_coverage": {"r²SCAN": {"J_m2": -0.26, "percent_of_the_clean_work": -8.8}}, "agreement": "The methods agree on the sign. In r²SCAN, PBEsol and RPBE it lowers the work of separation of the boundary. They span 0.22 eV, or 22% of the largest."}, "with_the_guest_left_where_that_cut_finds_it": {"form": "in place of Cu, 0.6 Å beneath the outermost plane of a face, though open to the vacuum", "r²SCAN": {"site_without_the_guest": {"neighbours": "9 Cu at a mean 2.51 Å"}, "guest_to_neighbours_A": {"Cu": [2.41, 2.41, 2.44, 2.44, 2.49, 2.49, 2.54, 2.54, 2.62]}, "largest_move_of_the_host_A": 0.13, "guest_Bader_charge_e": -0.57, "change_in_work_function_eV": -0.02, "segregation_energy_eV": -0.92}, "change_in_work_of_separation_eV_per_guest": {"r²SCAN": -0.58, "PBEsol": -0.5, "RPBE": -0.42}, "at_this_coverage": {"r²SCAN": {"J_m2": -0.15, "percent_of_the_clean_work": -5.0}}, "agreement": "The methods agree on the sign. In r²SCAN, PBEsol and RPBE it lowers the work of this parting, which isn't the easiest. They span 0.16 eV, or 28% of the largest."}}, "structure": {"about": "The lowest form at the boundary, relaxed in r²SCAN, in Å, from the guest outwards. The boundary is normal to z.", "cell": [[5.057, 6.193, 0.0], [-5.057, 6.193, 0.0], [0.0, 0.0, 42.538]], "atoms": "P 0.00 0.00 0.00; Cu 1.26 0.57 -1.94; Cu -1.26 0.57 -1.94; Cu -1.25 -0.13 2.05; Cu 1.25 -0.13 2.05; Cu -1.25 2.07 0.19; Cu 1.26 2.07 0.19; Cu 1.26 -1.85 -0.97; Cu -1.26 -1.85 -0.97; Cu 0.00 -2.16 1.20; Cu -2.57 0.00 0.03; Cu 2.57 0.00 0.03; Cu 0.00 1.96 2.60; Cu -2.55 -2.20 1.23; Cu 2.55 -2.20 1.23; Cu 0.00 2.69 -2.45; Cu -1.26 -1.48 -3.36; Cu 1.27 -1.48 -3.36; Cu -2.53 1.92 2.54; Cu 2.53 1.92 2.54; Cu 0.00 0.61 -4.07; Cu 0.00 -0.18 4.18; Cu 0.00 4.01 1.23; Cu 1.27 -4.06 0.12; Cu -1.26 -4.06 0.12; Cu -1.26 -2.24 3.40; Cu 0.00 -3.52 -2.41; Cu 1.26 -2.24 3.40; Cu -3.80 0.56 -1.96; Cu 3.80 0.56 -1.96; Cu -3.79 -0.15 2.09; Cu 3.80 -0.15 2.09; Cu -2.54 2.68 -2.41; Cu 2.54 2.68 -2.41; Cu -1.26 4.28 -0.95; Cu 1.26 4.29 -0.95; Cu -2.52 0.61 -4.06; Cu 2.52 0.61 -4.06; Cu -2.51 -0.18 4.17; Cu 2.52 -0.18 4.17; Cu 0.00 -4.25 2.50; Cu -3.79 -1.48 -3.35; Cu 3.79 -1.48 -3.35; Cu -1.26 1.88 4.81; Cu 1.27 1.88 4.81; Cu -1.27 3.95 3.43; Cu 1.27 3.95 3.43; Cu -1.27 2.66 -4.71; Cu 1.27 2.66 -4.71; Cu 0.00 -1.47 -5.53; Cu -1.26 -3.53 -4.71; Cu 1.27 -3.53 -4.71; Cu 0.01 -2.27 5.59; Cu 0.00 -6.18 0.04; Cu -2.53 -1.47 -5.52; Cu 2.54 -1.47 -5.52; Cu -1.26 0.60 -6.24; Cu 1.27 0.60 -6.24; Cu -1.26 -0.20 6.34; Cu 1.27 -0.20 6.34; Cu -2.52 -2.27 5.59; Cu 2.53 -2.27 5.59; Cu -1.26 -4.31 4.79; Cu 1.27 -4.31 4.79; Cu 0.01 3.93 5.60; Cu 0.00 -5.59 -4.07; Cu 0.01 1.86 7.02; Cu 0.00 4.73 -5.52; Cu -3.78 0.60 -6.23; Cu 3.80 0.60 -6.23; Cu 0.00 6.02 4.19; Cu -3.78 -0.20 6.33; Cu 3.79 -0.20 6.33; Cu 0.01 2.66 -6.92; Cu -2.52 1.85 7.02; Cu 2.54 1.86 7.02; Cu 0.01 -3.53 -6.93; Cu -2.52 2.67 -6.93; Cu 2.54 2.67 -6.93; Cu -1.26 -1.46 -7.70; Cu 1.27 -1.46 -7.70; Cu -1.26 -2.28 7.78; Cu 1.27 -2.28 7.78; Cu 0.01 -4.34 7.01; Cu 0.01 0.60 -8.41; Cu 0.01 -0.22 8.51; Cu -3.79 -1.46 -7.70; Cu 3.80 -1.46 -7.70; Cu -1.26 3.91 7.78; Cu 1.27 3.91 7.78; Cu -2.52 0.60 -8.41; Cu 2.54 0.60 -8.41; Cu -2.52 -0.22 8.51; Cu 2.54 -0.22 8.51; Cu -1.26 1.83 9.22; Cu 1.27 1.83 9.22; Cu -1.26 2.67 -9.13; Cu 1.27 2.67 -9.13; Cu -1.26 -3.52 -9.13; Cu 1.27 -3.52 -9.13; Cu 0.01 -1.46 -9.89; Cu 0.01 -5.59 -8.41; Cu 0.01 -2.30 9.96; Cu -1.25 -4.36 9.22; Cu 1.27 -4.36 9.22; Cu -2.52 -1.46 -9.89; Cu 2.54 -1.46 -9.89; Cu 0.01 5.97 8.50; Cu -2.52 -2.30 9.97; Cu 2.54 -2.30 9.97; Cu -1.25 0.61 -10.60; Cu 1.27 0.61 -10.60; Cu 0.01 3.89 9.96; Cu -1.25 -0.24 10.69; Cu 1.27 -0.24 10.69; Cu 0.01 4.73 -9.89; Cu -3.78 0.61 -10.60; Cu 3.80 0.61 -10.60; Cu -3.78 -0.24 10.69; Cu 3.80 -0.24 10.69; Cu 0.01 1.82 11.40; Cu 0.01 2.67 -11.32; Cu -2.52 1.81 11.40; Cu 2.54 1.82 11.40; Cu 0.01 -3.52 -11.33; Cu -2.52 2.67 -11.32; Cu 2.54 2.67 -11.32; Cu 0.01 -4.38 11.40; Cu -1.25 -1.46 -12.08; Cu 1.28 -1.46 -12.08; Cu -1.25 -2.32 12.16; Cu 1.27 -2.32 12.16; Cu -3.78 -1.46 -12.08; Cu 3.80 -1.46 -12.08; Cu 0.01 0.61 -12.78; Cu -1.25 3.87 12.16; Cu 1.28 3.87 12.16; Cu 0.01 -0.26 12.87; Cu -2.52 0.61 -12.78; Cu 2.54 0.61 -12.78; Cu -2.52 -0.26 12.87; Cu 2.54 -0.26 12.87; Cu -1.25 1.80 13.58; Cu 1.28 1.80 13.58; Cu -1.25 2.68 -13.51; Cu 1.28 2.68 -13.51; Cu 0.01 -5.59 -12.78; Cu -1.25 -3.52 -13.51; Cu 1.28 -3.52 -13.51; Cu 0.01 5.93 12.87; Cu -1.25 -4.40 13.58; Cu 1.28 -4.40 13.58; Cu 0.01 -1.46 -14.29; Cu 0.01 -2.34 14.36; Cu -2.51 -1.46 -14.29; Cu 2.54 -1.46 -14.29; Cu -2.51 -2.34 14.36; Cu 2.54 -2.34 14.36; Cu 0.01 3.85 14.36; Cu -1.25 0.61 -14.94; Cu 1.28 0.60 -14.94; Cu 0.01 4.74 -14.29; Cu -1.25 -0.29 15.05; Cu 1.28 -0.29 15.05; Cu -3.78 0.60 -14.94; Cu 3.81 0.60 -14.94; Cu -3.78 -0.29 15.05; Cu 3.81 -0.29 15.05; Cu 0.01 1.78 15.76; Cu 0.02 2.68 -15.70; Cu -2.51 1.78 15.76; Cu 2.54 1.78 15.76; Cu 0.02 -3.51 -15.70; Cu -2.51 2.68 -15.70; Cu 2.54 2.68 -15.70; Cu 0.01 -4.41 15.76; Cu -1.25 -1.47 -16.53; Cu 1.28 -1.47 -16.53; Cu -1.25 -2.36 16.59; Cu 1.28 -2.36 16.59; Cu -3.78 -1.47 -16.53; Cu 3.81 -1.47 -16.53; Cu -1.25 3.83 16.58; Cu 1.28 3.83 16.58; Cu 0.02 0.59 -17.07; Cu 0.02 -0.31 17.21; Cu -2.51 0.59 -17.07; Cu 2.55 0.59 -17.07; Cu -2.51 -0.31 17.21; Cu 2.54 -0.31 17.21; Cu 0.02 -5.60 -17.07; Cu -1.25 1.76 17.91; Cu 1.28 1.76 17.91; Cu -1.25 2.65 -17.89; Cu 1.28 2.65 -17.89; Cu 0.02 5.88 17.21; Cu -1.25 -3.54 -17.89; Cu 1.28 -3.54 -17.89; Cu -1.25 -4.43 17.91; Cu 1.28 -4.43 17.91; Cu 0.02 -1.57 -18.85; Cu 0.02 -2.42 18.88; Cu -2.51 -1.57 -18.85; Cu 2.55 -1.57 -18.85; Cu -1.25 0.52 -19.14; Cu 1.28 0.52 -19.14; Cu -2.51 -2.42 18.88; Cu 2.54 -2.42 18.88; Cu 0.02 3.78 18.88; Cu -1.25 -0.29 19.33; Cu 1.28 -0.29 19.33; Cu 0.02 4.62 -18.85; Cu -3.77 0.52 -19.14; Cu 3.81 0.52 -19.14; Cu -3.78 -0.29 19.33; Cu 3.81 -0.29 19.33; Cu 0.02 2.47 -20.07; Cu -2.51 2.47 -20.07; Cu 2.55 2.47 -20.07; Cu 0.02 -3.72 -20.07; Cu -1.25 2.07 20.30; Cu 1.28 2.07 20.30; Cu -1.25 -4.12 20.30; Cu 1.28 -4.12 20.30; Cu 0.02 0.21 -21.18; Cu -2.51 0.21 -21.18; Cu 2.54 0.21 -21.18; Cu -1.25 -1.90 -21.22; Cu 1.28 -1.90 -21.22; Cu -1.25 4.30 -21.22; Cu 1.28 4.30 -21.22; Cu 0.02 -5.99 -21.18"}, "run_times": ["relaxations with the learned potential PET-MAD, which propose the guest's sites, 3 runs (108 to 232 atoms): 177 to 743 s each on 16 vCPUs (AMD EPYC).", "r²SCAN relaxation, 4 runs (108 to 109 atoms): 95 to 243 s each on 8 vCPUs (AMD EPYC).", "r²SCAN single point, with a search for lower electronic states, in the DFT code (108 atoms): 354 s on 16 vCPUs (AMD EPYC).", "r²SCAN single point, with a search for lower electronic states, in the DFT code, 3 runs (108 to 232 atoms): 32 to 165 s each on one H200.", "PBEsol stresses of the perfect crystal, for its lattice, in the DFT code (1 atoms): 4 s on 16 vCPUs (AMD EPYC).", "PBEsol single point, with a search for lower electronic states, in the DFT code, 2 runs (108 atoms): 319 to 472 s each on 8 vCPUs (AMD EPYC).", "RPBE stresses of the perfect crystal, for its lattice, in the DFT code (1 atoms): 5 s on 16 vCPUs (AMD EPYC).", "RPBE single point, with a search for lower electronic states, in the DFT code, 2 runs (108 atoms): 466 to 474 s each on 8 vCPUs (AMD EPYC).", "r²SCAN relaxation, 11 runs (232 to 233 atoms): 276 to 1,557 s each on 16 vCPUs (AMD EPYC, AMD EPYC 9R45, Intel Xeon, Intel Xeon Platinum 8488C).", "r²SCAN relaxation, 5 runs (232 to 233 atoms): 19 to 25 s each on one H100.", "r²SCAN single point, with a search for lower electronic states, in the DFT code, 9 runs (232 to 233 atoms): 112 to 170 s each on one H100.", "PBEsol single point, with a search for lower electronic states, in the DFT code, 4 runs (232 atoms): 44 to 68 s each on one H100.", "PBEsol single point, with a search for lower electronic states, in the DFT code (232 atoms): 39 s on one H200.", "RPBE single point, with a search for lower electronic states, in the DFT code, 3 runs (232 atoms): 45 to 58 s each on one H100.", "RPBE single point, with a search for lower electronic states, in the DFT code, 2 runs (232 atoms): 42 to 58 s each on one H200.", "r²SCAN relaxation (232 atoms): 22 s on one H200."]}